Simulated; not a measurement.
{"formula": "Fr5Sb2Br12", "space_group": "C2/m", "property": "orbital make-up of the electronic states", "method": {"name": "r²SCAN+rVV10, with Löwdin's projections of the states", "program": "our DFT code", "known_error": "In our tests on 61 crystals, our DFT code and VASP agreed within 0.05 eV on a centre and 1 point on a share nine times in ten, but another choice of orbitals often changes a share by 10 to 60% of itself, and typically moves a centre by 0.1 eV, or by 0.3 for an early metal's d and 0.7 for a metal's p."}, "notes": ["Our DFT code projects the states on free atoms' orbitals, made orthogonal by Löwdin's method, and our own script averages over energy, so counts and shares are approximate.", "A shell's centre is the mean energy of the middle 80% of its filled states, over all its element's atoms, and its marks are the means around their 10% and 90% points. Its count includes its share of the bonds, so a formally empty shell has one too.", "Energies are from the Fermi level, and states are counted down to −17 eV. A shell may have gaps between its marks, so its centre is a mean and needn't be a level. Weight in a distant band can pull a mark far out, and the centre too.", "Densities of states are of both spins, and are converged to about 5%, except beside narrow peaks and in dips. Those at the Fermi level are averaged over about 0.1 eV, so beside a steep edge they take in its tail.", "The empty d shell of Fr isn't projected on, though those of Ca, Sr and Ba are. So the other atoms' figures take in part of that weight, and can read up to about a fifth higher than they would beside one of those three.", "The rest of the states lies in shells that aren't named, such as most elements' outer s, or in no orbital, as between the atoms. Most metals' empty p shells aren't projected on, so their neighbours' counts and shares take in part of that weight.", "These states are calculated without spin–orbit coupling, which would split Br 4p and Sb 5p.", "The remaining notes are on the crystal's structure and ground state.", "Nearly all the compounds of Fr from which the hull is built are copies of like elements' compounds, so a missing competing phase is likelier than usual.", "Without a U, r²SCAN+rVV10 can turn an insulating oxide or halide with moments into a metal.", "r²SCAN+rVV10 can give a metal moments that are too large, or that the real one lacks, and can choose the wrong order."], "caution": "The crystal's structure or ground state is in some doubt; see the notes after the results.", "values": {"filled_shells": {"Sb 5s": {"electrons_per_atom": 1.9, "centre_eV": -8.15, "lower_mark_eV": -12.5, "upper_mark_eV": -0.3}, "Sb 5p": {"electrons_per_atom": 2.2, "centre_eV": null, "lower_mark_eV": null, "upper_mark_eV": -3.8}, "Br 4p": {"electrons_per_atom": 5.5, "centre_eV": -2.06, "lower_mark_eV": -3.9, "upper_mark_eV": -1.3}}, "states_at_the_fermi_level_per_eV_per_atom": 0.34, "mean_states_per_eV_per_atom_in_ranges_from_the_fermi_level": {"−1.5 to 0 eV": 0.5, "−0.3 to 0 eV": 0.36, "0 to 0.3 eV": 0.17, "0 to 1.5 eV": 0.035}, "shares_at_the_fermi_level_percent": {"Br 4p": 77, "Sb 5s": 22, "the rest": 1}, "states_at_the_fermi_level_per_eV_per_atom_of_its_element": {"Sb 5s": 0.7, "Sb 5p": 0.011, "Br 4p": 0.41}}, "structure": {"cell": {"a": 22.246, "b": 7.772, "c": 10.863, "beta": 91.24}, "sites": [["Fr", "2a", 0, 0, 0], ["Fr", "4i", 0.3277, 0, 0.9921], ["Fr", "4i", 0.332, 0, 0.5133], ["Sb", "4i", 0.1606, 0, 0.2502], ["Br", "4i", 0.1623, 0, 0.9899], ["Br", "4i", 0.1602, 0, 0.4982], ["Br", "8j", 0.0757, 0.2598, 0.2396], ["Br", "8j", 0.2492, 0.256, 0.7477]], "relaxed_in": "r²SCAN+rVV10", "starting_structure": "a guess, made by putting other elements into another crystal's structure, with its cell estimated from like compounds, by learned potentials and a fit to DFT's volumes"}, "ground_state": {"method": "r²SCAN+rVV10", "program": "our DFT code", "energy_above_hull_meV_per_atom": 81, "magnetic_order": "ferromagnetic", "kind_of_order_is_decided_in_this_method": false}, "notes_on_the_results": {"notes": ["Part of Sb 5p lies far down, among the s bands, which pull its lower mark down to −14.2 eV, and can pull its centre too, which comes out at −4.99 eV, so neither is given as a value.", "Within 1.5 eV of the Fermi level the density of states, per eV and atom and averaged over about 0.1 eV, is highest (2.45) at the lower end of that range. Within 1.5 eV of the Fermi level it is lowest (0.000) at the upper end of that range.", "The remaining notes are on the crystal's structure and ground state.", "The magnetic order is undecided, since the lowest states are too close to rank with confidence.", "The moments vanish in a run with spin–orbit coupling, so the magnetic order that is given may exist only without it.", "By the formula's charges, its Sb has a partly filled s shell, so in the real crystal those ions may split into two valences, and have no moments. In our tests the lowest forms of BaBiO₃, SrBiO₃ and BiO₂ had two Bi sites and no moments."]}, "run_times": {"this_property": ["Our DFT code, r²SCAN+rVV10 single point with density of states (19 atoms, 100 k-points, 486-point k-mesh for the density of states, spin-polarised): 3.5 min on 16 vCPUs (AMD EPYC)."]}}